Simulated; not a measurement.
{"material": "R-3m Bi(01-12) on I-42m Zr₃GeO₈(103)", "family": "metals on semiconductors and insulators", "design": {"substrate": "Zr3GeO8", "film": "Bi", "fit": 1}, "method": "One abrupt interface between two stoichiometric slabs in vacuum, at 0 K, with the film strained to the substrate. Indices are on the axes of each space group's standard setting. Each crystal was relaxed beforehand in r²SCAN+rVV10 in VASP. The learned potential PET-MAD ranked its faces and endings, and with D3 chose the arrangement, and but for magnetic metals and some other magnets set the film's thinning and inner displacements and each slab's far face, which DFT holds as they are. r²SCAN+rVV10 in our DFT code (PAW, 480 eV, dipole correction) relaxed up to 6 Å on each side of the interface, and the same atoms of each slab alone, for up to three pairs of endings. The values are those of the pair with the highest work of separation less the cost of its two cuts, which is the potential's less what the bare slabs gain in DFT. Band edges are those of the unstrained bulk crystals in HSE06, plus any spin–orbit shift from r²SCAN in VASP, lined up by the atoms' potentials in each slab's middle, and followed to the interface along any field there.", "check_against_measurements": {"summary": "The barriers were compared with published measurements on 249 pairs, whatever face was measured and with a pair's two barriers related by its measured gap, and were 0.45 eV off for electrons and 0.53 for holes (root mean square), with the largest misses on wide gaps. Their differences between two substrates under one metal beat predicting none, though for electrons only narrowly without the gaps of over 5 eV, but those between two metals on one substrate didn't: they were 0.44 eV off against 0.38, though 70% of those measured at 0.2 eV or more had the right sign. The works were compared with those of 62 pairs, mostly from liquid drops on ceramics or glass and then raised by 28% (the median by which the solid metals' calculated surface energies exceed their liquids' measured surface tensions), and were 0.76 J/m² too high on average, most of all on nitrides, SiC and diamond, and their differences were worse than predicting none (1.04 against 0.54 J/m²). The dipole is unchecked. Where two metals' barriers were calculated to differ by 0.65 eV or more, the measured difference was typically a third of that, so a ranking of metals is the calculation's, and may not hold in real contacts. The 25 electron barriers that were calculated at 0.6 eV or less, with 1.5 eV or more for holes, were 0.5 eV too low on average. About a fifth of the library was added after this comparison: most of its magnets, ordered alloys and semimetals, every crystal of over 24 atoms, and those with Pr, Nd or a noble gas. Eleven electron barriers with those metals, seven of them Cr's, were then 0.77 eV off, or 0.43 without Cr on BN, which was 2.2 eV too low. Three more were stopped unfinished.", "properties": {"electron barrier": {"bar": "missed, with an error in a change of substrate of 0.63 eV, against a bar of 0.40 and 1.31 for predicting no change", "least_change_taken_as_resolved": "0.65 eV"}, "hole barrier": {"bar": "missed, with an error in a change of substrate of 0.80 eV, against a bar of 0.40 and 1.71 for predicting no change", "least_change_taken_as_resolved": "0.8 eV"}}, "failed": {"a barrier's change between two metals on one substrate": "an error of 0.44 eV, against a bar of 0.40 and 0.38 for predicting no change", "work of separation": "an error in a change of 1.04 J/m², against a bar of 0.45 and 0.54 for predicting no change"}}, "known_limit": "Against measurements of liquid metals on crystals with a gap, this method's works of separation did worse than predicting no change. They are those of ideal, clean faces, and can be many times the measured ones, above all on diamond, SiC and nitrides. Our DFT code often warns that a k-mesh, which is shifted off Γ, lacks the crystal's symmetry. For 107 bulk crystals with that warning, the HSE06 gaps were within 0.1 eV of VASP's. Its effect on the slabs is untested.", "warnings": ["So thin a slab of Bi(01-12) tends to pair its four planes into two bilayers, and then lacks the bulk's interior.", "Nothing tests how far the two crystals would react in time, or whether this interface could be grown. Other faces, endings or oxygen contents can give very different values."], "caution": "Some of these results are doubtful; see the notes after them.", "substrate": {"formula": "Zr3GeO8", "space_group": "I-42m", "lattice_lengths_A": [5.009, 5.009, 10.454], "face": "(103)", "cells_in_the_ending": 1, "outer_planes_before_relaxing": "GeO, O at 0.3 Å, ZrO₂ at 0.8 Å, ZrO₂ at 1.6 Å", "on_the_relaxed_bare_face": "each element's outermost atom lies at a depth of 0.0 Å for O, 0.7 Å for Ge and 1.1 Å for Zr", "hse06_gap_eV": 5.72, "r2scan_rvv10_gap_without_spin_orbit_coupling_eV": 4.58, "spin_orbit_coupling_included": true, "bare_ionisation_energy_eV": 8.79, "bare_electron_affinity_eV": 3.07}, "film": {"formula": "Bi", "space_group": "R-3m", "lattice_lengths_A": [4.524, 4.524, 12.052], "face": "(01-12)", "cells_in_the_ending": 1, "outer_planes_before_relaxing": "Bi₂, Bi₂ at 3.4 Å", "note": "The lattice lengths are the unstrained crystal's, and the bare levels the strained film's.", "bare_work_function_eV": 4.01}, "fit": "4 cells of Bi(01-12) on 2 of Zr₃GeO₈(103), with [01-1-1] along [010], in 91.7 Å² and 200 atoms; the film is strained by +4.5% and +1.2% in the plane and −1.1% along its normal", "values": {"electron_barrier_eV": 2.16, "hole_barrier_eV": 3.56, "work_of_separation_J_per_m2": 0.5, "shortest_distance_across_A": 2.6, "interface_dipole_eV": -1.22}, "standard_errors": {"work_of_separation_J_per_m2": 0.03, "electron_barrier_eV": 0.14, "hole_barrier_eV": 0.14, "interface_dipole_eV": 0.59, "shortest_distance_across_A": 0.05}, "definitions": {"electron_barrier_eV": "The substrate's conduction edge less the Fermi level.", "hole_barrier_eV": "The Fermi level less the substrate's valence edge.", "work_of_separation_J_per_m2": "The energy to part the interface into two relaxed slabs, with the film still strained.", "shortest_distance_across_A": "The shortest distance between an atom of the substrate and one of the film.", "interface_dipole_eV": "How far joining raises the film's levels against the substrate's, from where a common vacuum level puts them.", "standard_errors": "Rough allowances for tied endings, a field in a slab, charge in r²SCAN's bands or a semimetal's gap on the k-mesh. They aren't statistical, and leave out the method's own error."}, "search": ["the learned potential PET-MAD, with D3's dispersion, relaxed 32 placings of 2 pairs of endings, and has a work of separation of 0.53 J/m² for this one", "Zr₃GeO₈ ends, before relaxing and in one cell of its face, in GeO, O at 0.3 Å, ZrO₂ at 0.8 Å, ZrO₂ at 1.6 Å", "Bi ends, before relaxing and in one cell of its face, in Bi₂, Bi₂ at 3.4 Å"], "other_endings": ["in the same DFT with Zr₃GeO₈ ending in ZrO₂, ZrO₂ at 0.9 Å, ZrO₂ at 1.8 Å, GeO at 2.3 Å, which ranks 0.06 J/m² behind: electron barrier 2.13 eV, hole barrier 3.58 eV, dipole −0.07 eV and work of separation 0.45 J/m², with a bare ionisation energy of 7.67 eV for Zr₃GeO₈ and Bi–O nearest across (its joined cell's furthest atom, of O, moved 0.68 Å)", "another pair of endings ties with the first, in this ranking or in the potential's alone, so its values could have come first"], "bonding": "shortest distance across 2.60 Å (Bi–O, the film's atom first); contacts within 1.17 times their covalent radii and 0.7 Å of both atoms' shortest: Bi–Ge 1.1 per nm² at 2.76 Å, Bi–Zr 1.1 per nm² at 3.70 Å", "structure": {"cell_A": [[5.009, 0.0, 0.0], [0.0, 18.305, 0.0], [0.0, 0.0, 44.8]], "symbols": "O O Zr O Zr O Zr O O O Ge O O O Zr O Zr O Zr O O O Ge O O O Zr O Zr O Zr O O O Ge O O O Zr O Zr O Zr O O O Ge O O O Zr O Zr O Zr O O O Ge O O O Zr O Zr O Zr O O O Ge O O O Zr O Zr O Zr O O O Ge O O O Zr O Zr O Zr O O O Ge O O O Zr O Zr O Zr O O O Ge O O O Zr O Zr O Zr O O O Ge O O O Zr O Zr O Zr O O O Ge O O O Zr O Zr O Zr O O O Ge O O O Zr O Zr O Zr O O O Ge O O O Zr O Zr O Zr O O O Ge O Bi Bi Bi Bi Bi Bi Bi Bi Bi Bi Bi Bi Bi Bi Bi Bi Bi Bi Bi Bi Bi Bi Bi Bi Bi Bi Bi Bi Bi Bi Bi Bi", "substrate_atoms": 168, "positions_from_the_learned_potential_A": [[3.9, 3.36, 6.56], [3.21, 0.07, 6.58], [2.64, 1.9, 7.13], [3.67, 6.22, 7.62], [4.9, 7.8, 7.81], [1.05, 0.42, 7.73], [4.79, 4.39, 8.05], [1.07, 6.04, 8.18], [1.4, 3.06, 8.31], [3.75, 1.91, 8.84], [4.99, 0.64, 9.09], [1.38, 8.4, 9.25], [3.92, 7.79, 9.65], [3.51, 4.46, 9.6], [2.48, 6.26, 9.62], [0.95, 1.23, 10.43], [2.43, 2.82, 10.46], [1.13, 4.55, 10.52], [0.06, 8.34, 11.25], [3.43, 1.03, 11.29], [1.57, 7.02, 11.38], [3.98, 6.24, 11.73], [0.01, 4.84, 11.89], [3.94, 3.43, 12.04], [1.52, 2.65, 12.38], [3.49, 8.66, 12.51], [0.0, 1.3, 12.6], [1.07, 5.19, 13.26], [2.5, 6.9, 13.31], [1.07, 8.61, 13.36], [2.5, 3.35, 14.03], [3.49, 5.14, 14.12], [4.02, 2.0, 14.25], [1.44, 1.22, 14.59], [0.0, 8.96, 14.74], [3.94, 7.54, 14.9], [1.52, 6.76, 15.24], [0.99, 3.62, 15.37], [0.0, 5.41, 15.46], [3.57, 0.15, 16.12], [0.0, 1.86, 16.17], [3.57, 3.57, 16.22], [2.5, 7.46, 16.89], [0.99, 0.1, 16.98], [4.02, 6.11, 17.11], [1.44, 5.33, 17.45], [2.5, 3.91, 17.6], [1.44, 2.5, 17.76], [4.02, 1.72, 18.1], [0.99, 7.73, 18.23], [2.5, 0.37, 18.32], [3.57, 4.26, 18.98], [0.0, 5.97, 19.03], [3.57, 7.68, 19.09], [0.0, 2.42, 19.75], [0.99, 4.21, 19.84], [1.52, 1.07, 19.97], [3.94, 0.29, 20.31], [2.5, 8.03, 20.47], [1.44, 6.61, 20.62], [4.04, 5.78, 20.96], [3.49, 2.69, 21.11], [2.48, 4.45, 21.16], [3.65, 8.3, 21.79], [2.49, 0.91, 21.87], [1.07, 2.7, 21.93], [0.07, 6.53, 22.5], [1.02, 8.32, 22.82], [1.64, 5.27, 22.88], [4.05, 4.44, 23.29], [0.08, 2.98, 23.37], [3.84, 1.71, 23.51], [1.41, 0.88, 23.7], [3.76, 6.92, 24.09], [2.49, 8.71, 24.22], [1.18, 3.29, 24.71], [2.65, 4.88, 24.83], [1.36, 6.72, 25.18], [2.61, 1.47, 25.28], [3.31, 3.25, 25.87], [4.13, 0.31, 25.72], [4.14, 8.69, 26.01], [4.72, 7.09, 25.66], [3.88, 5.75, 26.37], [1.39, 12.51, 6.56], [0.71, 9.22, 6.58], [0.14, 11.06, 7.13], [1.16, 15.37, 7.62], [2.39, 16.95, 7.81], [3.55, 9.57, 7.73], [2.28, 13.54, 8.05], [3.58, 15.19, 8.18], [3.9, 12.22, 8.31], [1.24, 11.07, 8.84], [2.48, 9.79, 9.09], [3.89, 17.56, 9.25], [1.41, 16.94, 9.65], [1.01, 13.61, 9.6], [4.98, 15.41, 9.62], [3.45, 10.38, 10.43], [4.94, 11.97, 10.46], [3.63, 13.7, 10.52], [2.56, 17.49, 11.25], [0.93, 10.18, 11.29], [4.08, 16.17, 11.38], [1.47, 15.4, 11.73], [2.52, 13.99, 11.89], [1.44, 12.58, 12.04], [4.02, 11.8, 12.38], [0.99, 17.81, 12.51], [2.5, 10.45, 12.6], [3.57, 14.34, 13.26], [0.0, 16.05, 13.31], [3.57, 17.77, 13.36], [0.0, 12.5, 14.03], [0.99, 14.29, 14.12], [1.52, 11.15, 14.25], [3.94, 10.37, 14.59], [2.5, 18.11, 14.74], [1.44, 16.7, 14.9], [4.02, 15.91, 15.24], [3.49, 12.77, 15.37], [2.5, 14.56, 15.46], [1.07, 9.3, 16.12], [2.5, 11.01, 16.17], [1.07, 12.72, 16.22], [0.0, 16.62, 16.89], [3.49, 9.25, 16.98], [1.52, 15.26, 17.11], [3.94, 14.48, 17.45], [5.01, 13.07, 17.6], [3.94, 11.65, 17.76], [1.52, 10.87, 18.1], [3.49, 16.88, 18.23], [0.0, 9.52, 18.32], [1.07, 13.41, 18.98], [2.5, 15.12, 19.03], [1.07, 16.84, 19.09], [2.5, 11.57, 19.75], [3.49, 13.37, 19.84], [4.02, 10.22, 19.97], [1.44, 9.44, 20.31], [0.0, 17.18, 20.47], [3.94, 15.77, 20.62], [1.53, 14.96, 20.98], [0.98, 11.84, 21.1], [4.99, 13.63, 21.17], [1.1, 17.49, 21.82], [4.99, 10.07, 21.87], [3.56, 11.8, 21.92], [2.5, 15.68, 22.62], [3.48, 17.5, 22.83], [4.04, 14.34, 22.85], [1.47, 13.55, 23.24], [2.57, 12.16, 23.35], [1.4, 10.81, 23.53], [3.99, 9.98, 23.74], [1.01, 15.95, 23.98], [0.04, 17.74, 24.17], [3.66, 12.43, 24.7], [0.08, 14.12, 24.78], [3.59, 15.75, 25.06], [0.11, 10.74, 25.32], [0.8, 12.5, 25.85], [1.65, 9.57, 25.76], [1.6, 17.85, 25.88], [2.37, 16.3, 26.24], [1.1, 15.07, 26.42], [2.5, 7.47, 38.24], [0.48, 9.76, 38.23], [0.05, 9.76, 35.19], [3.01, 7.47, 35.19], [2.8, 12.08, 31.62], [0.72, 9.83, 31.81], [0.23, 9.67, 28.82], [3.11, 7.5, 28.84], [2.5, 12.05, 38.24], [0.48, 14.34, 38.23], [0.05, 14.33, 35.19], [3.01, 12.04, 35.19], [2.63, 16.63, 31.76], [0.69, 14.29, 31.75], [0.5, 14.12, 28.6], [3.24, 12.01, 28.55], [2.5, 16.62, 38.24], [0.48, 0.61, 38.23], [0.05, 0.6, 35.19], [3.01, 16.62, 35.19], [2.73, 2.88, 31.73], [0.65, 0.65, 31.59], [0.31, 0.79, 28.53], [3.6, 16.55, 28.72], [2.5, 2.89, 38.24], [0.48, 5.18, 38.23], [0.05, 5.18, 35.19], [3.01, 2.89, 35.19], [2.68, 7.47, 31.83], [0.68, 5.15, 31.77], [0.18, 5.25, 28.75], [3.17, 2.97, 28.67]], "relaxed_positions_A": [[3.9, 3.36, 6.56], [3.21, 0.07, 6.58], [2.64, 1.9, 7.13], [3.67, 6.22, 7.62], [4.9, 7.8, 7.81], [1.05, 0.42, 7.73], [4.79, 4.39, 8.05], [1.07, 6.04, 8.18], [1.4, 3.06, 8.31], [3.75, 1.91, 8.84], [4.99, 0.64, 9.09], [1.38, 8.4, 9.25], [3.92, 7.79, 9.65], [3.51, 4.46, 9.6], [2.48, 6.26, 9.62], [0.95, 1.23, 10.43], [2.43, 2.82, 10.46], [1.13, 4.55, 10.52], [0.06, 8.34, 11.25], [3.43, 1.03, 11.29], [1.57, 7.02, 11.38], [3.98, 6.24, 11.73], [0.01, 4.84, 11.89], [3.94, 3.43, 12.04], [1.52, 2.65, 12.38], [3.49, 8.66, 12.51], [0.0, 1.3, 12.6], [1.07, 5.19, 13.26], [2.5, 6.9, 13.31], [1.07, 8.61, 13.36], [2.5, 3.35, 14.03], [3.49, 5.14, 14.12], [4.02, 2.0, 14.25], [1.44, 1.22, 14.59], [0.0, 8.96, 14.74], [3.94, 7.54, 14.9], [1.52, 6.76, 15.24], [0.99, 3.62, 15.37], [0.0, 5.41, 15.46], [3.57, 0.15, 16.12], [0.0, 1.86, 16.17], [3.57, 3.57, 16.22], [2.5, 7.46, 16.89], [0.99, 0.1, 16.98], [4.02, 6.11, 17.11], [1.44, 5.33, 17.45], [2.5, 3.91, 17.6], [1.44, 2.5, 17.76], [4.02, 1.72, 18.1], [0.99, 7.73, 18.23], [2.5, 0.37, 18.32], [3.57, 4.26, 18.98], [0.0, 5.97, 19.03], [3.57, 7.68, 19.09], [0.0, 2.42, 19.75], [0.99, 4.21, 19.84], [1.52, 1.07, 19.97], [3.94, 0.29, 20.31], [2.5, 8.03, 20.47], [1.44, 6.61, 20.62], [4.04, 5.78, 20.96], [3.48, 2.69, 21.09], [2.48, 4.45, 21.19], [3.65, 8.3, 21.78], [2.48, 0.91, 21.88], [1.05, 2.71, 21.92], [0.05, 6.54, 22.51], [1.02, 8.32, 22.81], [1.61, 5.27, 22.87], [4.01, 4.43, 23.26], [0.06, 2.98, 23.38], [3.82, 1.7, 23.5], [1.38, 0.89, 23.7], [3.73, 6.92, 24.08], [2.47, 8.72, 24.25], [1.13, 3.29, 24.72], [2.62, 4.87, 24.83], [1.31, 6.73, 25.17], [2.59, 1.47, 25.28], [3.29, 3.25, 25.83], [4.11, 0.31, 25.72], [4.09, 8.69, 26.0], [4.68, 7.09, 25.67], [3.82, 5.74, 26.35], [1.39, 12.51, 6.56], [0.71, 9.22, 6.58], [0.14, 11.06, 7.13], [1.16, 15.37, 7.62], [2.39, 16.95, 7.81], [3.55, 9.57, 7.73], [2.28, 13.54, 8.05], [3.58, 15.19, 8.18], [3.9, 12.22, 8.31], [1.24, 11.07, 8.84], [2.48, 9.79, 9.09], [3.89, 17.56, 9.25], [1.41, 16.94, 9.65], [1.01, 13.61, 9.6], [4.98, 15.41, 9.62], [3.45, 10.38, 10.43], [4.94, 11.97, 10.46], [3.63, 13.7, 10.52], [2.56, 17.49, 11.25], [0.93, 10.18, 11.29], [4.08, 16.17, 11.38], [1.47, 15.4, 11.73], [2.52, 13.99, 11.89], [1.44, 12.58, 12.04], [4.02, 11.8, 12.38], [0.99, 17.81, 12.51], [2.5, 10.45, 12.6], [3.57, 14.34, 13.26], [0.0, 16.05, 13.31], [3.57, 17.77, 13.36], [0.0, 12.5, 14.03], [0.99, 14.29, 14.12], [1.52, 11.15, 14.25], [3.94, 10.37, 14.59], [2.5, 18.11, 14.74], [1.44, 16.7, 14.9], [4.02, 15.91, 15.24], [3.49, 12.77, 15.37], [2.5, 14.56, 15.46], [1.07, 9.3, 16.12], [2.5, 11.01, 16.17], [1.07, 12.72, 16.22], [0.0, 16.62, 16.89], [3.49, 9.25, 16.98], [1.52, 15.26, 17.11], [3.94, 14.48, 17.45], [5.01, 13.07, 17.6], [3.94, 11.65, 17.76], [1.52, 10.87, 18.1], [3.49, 16.88, 18.23], [0.0, 9.52, 18.32], [1.07, 13.41, 18.98], [2.5, 15.12, 19.03], [1.07, 16.84, 19.09], [2.5, 11.57, 19.75], [3.49, 13.37, 19.84], [4.02, 10.22, 19.97], [1.44, 9.44, 20.31], [0.0, 17.18, 20.47], [3.94, 15.77, 20.62], [1.54, 14.95, 20.98], [0.97, 11.83, 21.09], [5.0, 13.64, 21.19], [1.12, 17.49, 21.79], [4.98, 10.08, 21.89], [3.54, 11.78, 21.92], [2.51, 15.7, 22.64], [3.49, 17.5, 22.82], [4.01, 14.32, 22.83], [1.44, 13.54, 23.23], [2.55, 12.16, 23.36], [1.38, 10.81, 23.53], [3.97, 9.98, 23.75], [0.96, 15.94, 23.93], [0.04, 17.74, 24.2], [3.63, 12.43, 24.7], [0.07, 14.14, 24.79], [3.52, 15.74, 25.0], [0.07, 10.75, 25.34], [0.79, 12.5, 25.83], [1.61, 9.57, 25.77], [1.59, 17.84, 25.85], [2.37, 16.29, 26.27], [1.05, 15.09, 26.38], [2.43, 7.41, 38.29], [0.41, 9.7, 38.28], [-0.02, 9.69, 35.24], [2.94, 7.41, 35.24], [2.74, 12.02, 31.62], [0.67, 9.76, 31.88], [0.19, 9.65, 28.88], [3.1, 7.44, 28.84], [2.43, 11.98, 38.29], [0.41, 14.27, 38.28], [-0.02, 14.27, 35.24], [2.94, 11.98, 35.24], [2.57, 16.54, 31.98], [0.61, 14.23, 31.86], [0.43, 14.16, 28.73], [3.23, 12.0, 28.51], [2.43, 16.56, 38.29], [0.41, 0.54, 38.28], [-0.02, 0.54, 35.24], [2.94, 16.56, 35.24], [2.66, 2.8, 31.8], [0.57, 0.53, 31.72], [0.27, 0.59, 28.65], [3.43, 16.47, 28.81], [2.43, 2.83, 38.29], [0.41, 5.12, 38.28], [-0.02, 5.12, 35.24], [2.94, 2.83, 35.24], [2.66, 7.41, 31.84], [0.63, 5.1, 31.8], [0.14, 5.15, 28.79], [3.17, 2.83, 28.76]], "largest_force_eV_per_A": 0.042}, "notes_on_the_results": {"warnings": ["Bi has few states at its Fermi level, which its faces, strain or doping can therefore move, and it's calculated without spin–orbit coupling. On this k-mesh its slab shows a gap of 0.27 eV, within which that level is unsure, and the standard errors allow half of it."]}, "run_times": ["structure search with the learned potential PET-MAD and D3 (200 atoms): 735 s on 16 vCPUs (AMD EPYC).", "r²SCAN+rVV10 potentials and edges of a bulk crystal in our DFT code (12 atoms): 9 s on 16 vCPUs (Intel Xeon).", "HSE06 band edges of a bulk crystal in our DFT code (12 atoms): 13 s on 16 vCPUs (AMD EPYC).", "r²SCAN+rVV10 relaxation of a slab in our DFT code, 5 runs (32 to 200 atoms): 36 to 2,271 s each on 16 vCPUs (AMD EPYC, Intel Xeon).", "r²SCAN+rVV10 single point of a slab in our DFT code, 2 runs (200 atoms): 331 to 419 s each on 60 vCPUs (Intel Xeon).", "r²SCAN+rVV10 single point of a slab in our DFT code, 3 runs (32 to 168 atoms): 45 to 637 s each on 16 vCPUs (Intel Xeon)."]}